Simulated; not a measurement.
{"reaction": "BBr3 + Si2Cl6 → BBr2SiCl3 + SiBrCl3", "what": "Silylation in the gas: Br on B changes places with SiCl3 on the Si of Si2Cl6.", "about": "One reaction of two uncharged molecules in the gas. The first is a precursor for atomic layer or chemical vapour deposition, a fragment of one or the product of its earlier exchanges, and the other a co-reactant, etchant, by-product or radical that it may meet. Such reactions run where doses overlap, and are only analogues of those on a surface. The reaction was listed by rule, so the same pair may react faster in another way, and its molecules may never have been made. Each is taken as a monomer, though some, such as BH3 and many of Al's, dimerise. Formulas show which atoms are joined, and no multiple bonds.", "method": {"program": "PySCF 2.15.1, in Gaussian basis sets with density fitting. Elements beyond Kr have scalar-relativistic core potentials, and lighter ones no relativity.", "search": "The learned potential OrbMol-v2 searched each molecule's shapes, conformers and spins. It sought the path from random guesses with the bonds half made, and by drawing the free molecules together, and followed each saddle down on both sides. Isomers of one complex are taken to interconvert freely.", "structures": "The lowest few forms of each molecule and the lowest path's saddles were relaxed in ωB97X-D3(BJ), in def2-TZVP with def2-SVP on C and H. So were that path's intermediates, and the reactants' complex and the deepest one where the potential binds them by over 34 kJ/mol, in one whole spin. That functional also gave the harmonic vibrations (by finite differences), the dipoles, the Mayer bond orders and the Hirshfeld charges, whose free atoms are spherical, spin-restricted Hartree–Fock ones.", "energies": "Single points on those structures in def2-TZVPD, with no counterpoise correction. ωB97M-V is the main method, and each molecule has the spin that is lowest in it. Open shells are unrestricted, and so is a singlet saddle, pair's complex or molecule with a partly filled d shell, where ωB97X-D3(BJ) finds that lower. Those states were tested for stability only in that functional, from which the others start. The d⁰ molecules of Cr, Ru and Os were tested too, unless a doubt says otherwise, but are taken as open shells only where all four functionals prefer that by 8 kJ/mol or more, since exact exchange favours it. Other singlet molecules are restricted and untested. r²SCAN has no exact exchange, and usually puts barriers too low. Spin–orbit coupling is left out, but for the levels of free O, OH and halogen atoms, which are from separate first-order PBE0 runs in our DFT code.", "CCSD(T)": "On restricted Hartree–Fock orbitals with a frozen core, in def2-TZVPP, plus MP2's change on going to def2-QZVPP. It isn't extrapolated to a complete basis. Transition metals' outer s and p shells, and the d shells of Ga to Br and In to I, are correlated in these valence bases with no counterpoise correction, which overbinds their saddles and complexes (by up to 26 kJ/mol, or 39%, in a few tests in MP2).", "thermal_terms": "Ideal gases at 1 bar, of rigid rotors with unscaled harmonic vibrations, each in one conformer. The entropy of modes under about 100 cm⁻¹ is damped by Grimme's formula. All the methods share these terms.", "rates": "Transition-state theory from the free reactants over each saddle, with Eckart's tunnelling. That is in series with their meeting, as hard spheres 5 Å across, and with the products' parting, by detailed balance with such a meeting (or for a single product, with its falling apart at kT/h). They're forward rates, in the limit of high pressure, with any complex in a steady state. An error of 10 kJ/mol changes one eightfold at 300 °C. The shared entropies' error can be tenfold too, and isn't in the spread."}, "known_errors": ["Against measurements on small molecules, ωB97M-V missed three of our five marks. Its reaction enthalpies are off by 7 kJ/mol on average (8%) in 27 cases with no transition metal, which passed, and by 20 (24%) in 14 with one, which missed. Its 16 rates of abstraction are off threefold on average, which passed. Its 12 other rates are off twentyfold, and their changes between like cases by 106%, which missed. The worst are its only two of transition metals: Ti(NMe2)4 with NH3 is ten million times too slow, for no known reason, and Fe(CO)4 with H2, which changes spin, 20,000 times too fast. Its 20 activation energies are off by 7 kJ/mol (42%), which missed. In that order CCSD(T), which lacks that Ti case, is off by 6%, 16%, elevenfold, eightfold and 21%. Four more cases have no calculated rate. Nearly all the rates are of silanes and germanes, and none is of Mo, W, Ru, Rh or Ir, nor of an exchange between centres, a silylation, an addition to an oxo or a transfer of O.", "In 47 random cases with a rate, most of them small, a separate search from other random starts gave one over ten times higher in 1 (2%), by 300,000 times, and over ten times lower in 2.", "DFT refines only the potential's lowest saddle for a stage, unless that fails. "], "molecules": {"BBr3": {"spin": "singlet", "reacting_bonds": ["B–Br 1.89 Å, order 1.38"], "charges_e": ["B +0.09"], "dipole_D": 0.0, "symmetry_number": 6}, "Si2Cl6": {"spin": "singlet", "reacting_bonds": ["Si–Si 2.31 Å, order 0.90"], "charges_e": ["Si +0.24"], "dipole_D": 0.0, "symmetry_number": 6}, "BBr2SiCl3": {"spin": "singlet", "reacting_bonds": ["B–Si 2.00 Å, order 0.91"], "charges_e": ["B +0.01"], "dipole_D": 1.04, "symmetry_number": 2}, "SiBrCl3": {"spin": "singlet", "reacting_bonds": ["Si–Br 2.18 Å, order 1.25"], "charges_e": ["Si +0.32"], "dipole_D": 0.09, "symmetry_number": 3}}, "reaction_enthalpy_at_298_K_kJ_mol": {"ωB97M-V": -13.1, "PW6B95-D3(BJ)": -8.7, "PBE0-D3(BJ)": -6.1, "r²SCAN-D4": -8.3, "CCSD(T)": -12.7, "range": "7.0 kJ/mol, 72% of their mean size", "signs": "agree"}, "of_which_zero_point_kJ_mol": 0.5, "reaction_entropy_at_298_K_J_mol_K": 17.5, "ωB97M-V_reaction_free_energy_at_1_bar_kJ_mol": {"100 °C": -19.7, "200 °C": -21.6, "300 °C": -23.5, "400 °C": -25.4}, "paths": [{"whole_spin": "singlet", "tries": 192, "path": "The lowest found. A lower one may exist.", "stages": [{"saddle_between": "the reactants' complex and the products' complex, by descents in DFT", "imaginary_mode_cm-1": "139i", "enthalpy_over_the_free_reactants_at_298_K_kJ_mol": {"ωB97M-V": 231.5, "PW6B95-D3(BJ)": 210.4, "PBE0-D3(BJ)": 217.7, "r²SCAN-D4": 234.9, "range": "24.5 kJ/mol, 11% of their mean size", "signs": "agree"}, "of_which_zero_point_kJ_mol": 0.4, "entropy_at_298_K_J_mol_K": -196.6, "parting": ["B–Br 1.98 Å, order 1.10", "Si–Si 2.72 Å, order 0.44"], "forming": ["B–Si 2.42 Å, order 0.42", "Si–Br 2.76 Å, order 0.30"], "other_bonds_between_the_two": ["B–Si 2.37 Å, order 0.33", "Br–Si 2.76 Å, order 0.30"], "charge_on_the_first_reactants_atoms_e": -0.03, "structure_Å": "Br 0.00 0.00 0.00; B 1.23 -1.07 -1.08; Br 1.84 -2.65 -0.07; Br 2.67 0.06 -1.81; Cl 4.03 -2.87 -2.54; Si 2.06 -2.44 -2.81; Cl 1.20 -4.29 -2.90; Cl 2.03 -1.57 -4.66; Si -0.51 -1.57 -2.68; Cl -1.03 -2.52 -4.41; Cl -1.74 -2.46 -1.33; Cl -0.87 0.37 -3.15"}]}], "rates": {"°C": [100, 200, 300, 400], "log10_rate_constant_cm3_per_molecule_and_s": {"ωB97M-V": [-49.1, -42.1, -37.5, -34.2], "PW6B95-D3(BJ)": [-46.2, -39.8, -35.6, -32.6], "PBE0-D3(BJ)": [-47.2, -40.6, -36.2, -33.2], "r²SCAN-D4": [-49.6, -42.5, -37.8, -34.5], "range": [3.4, 2.7, 2.2, 1.9]}, "ωB97M-V_log10_chance_per_collision": [-39.4, -32.4, -27.9, -24.6], "ωB97M-V_limited_at_300_°C_by": "a saddle", "ωB97M-V_tunnelling_factor_at_the_highest_saddle": [1.0, 1.0, 1.0, 1.0]}, "run_times": ["search over shapes, conformers and spins, with the learned potential OrbMol-v2, 4 runs (4 to 8 atoms): 14 to 23 s each on 4 vCPUs (AMD EPYC, Intel Xeon).", "ωB97X-D3(BJ) relaxations and vibrations, and single points in four functionals, in PySCF, 4 runs (4 to 8 atoms): 130 to 672 s each on 8 vCPUs (AMD EPYC).", "search for a reaction's path, with the learned potential OrbMol-v2, 2 runs (12 atoms): 248 to 336 s each on 16 vCPUs (AMD EPYC, Intel Xeon).", "ωB97X-D3(BJ) saddle search and vibrations, and single points in four functionals, in PySCF (12 atoms): 13,549 s on 32 vCPUs (AMD EPYC).", "CCSD(T) in a triple-zeta basis, and MP2 in that and a quadruple-zeta one, in PySCF, 2 runs (4 to 5 atoms): 186 to 267 s each on 8 vCPUs (AMD EPYC).", "CCSD(T) in a triple-zeta basis, and MP2 in that and a quadruple-zeta one, in PySCF, 2 runs (7 to 8 atoms): 1,214 to 1,452 s each on 16 vCPUs (AMD EPYC)."]}